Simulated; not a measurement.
{"property": "how strain changes a point defect's energies", "host": "silicon", "formula": "Si", "defect": "Al on a site of Si paired with an interstitial Na", "symbol": "Al_Si–Na_i", "method": "Plane-wave PAW DFT, in a supercell of 256 sites with one k-point away from Γ, Gaussian smearing of 0.01 eV and no symmetry, at 0 K and without vibrations, dispersion or spin–orbit coupling. Each charge starts from its own lowest site, structure and spin, which a search of many sites, rebonded shapes and random moves had found in r²SCAN and HSE06, without strain and with an older build. HSE06 relaxed the atoms to 0.005 eV/Å without strain, and to 0.01 at each strain of the series. DD-r²SCAN and r²SCAN each moved the atoms again, without strain. Each method has its own lattice and elastic constants, and its cutoff's middle is 390 eV in HSE06, 450 eV in DD-r²SCAN and 450 eV in r²SCAN. DD-r²SCAN is a dielectric-dependent global hybrid on r²SCAN, whose 8.5% of exact exchange is the inverse of r²SCAN's optical permittivity. G₀W₀ gives only the slope of the host's gap, on r²SCAN's orbitals and lattice and among 6×6×6 k-points, and warned that its gap or screening isn't converged. Each relaxed cell was searched for lower electronic states. A strained one starts from the unstrained structure and magnetic order, so another form may come lower under strain. Dipoles come from the stress less the perfect supercell's, averaged over the defect's own symmetry.", "known_error": "Against measurements, and as a share of their mean size, HSE06 missed the volumes of 12 dopants in Si, Ge, GaAs and diamond by 20% on average, the pressure shifts of 16 levels in Si, Ge, GaAs and InP by 19%, and the traceless dipoles of 6 defects in Si and diamond by 26%, with every clear sign right. Most of those levels' shifts are largely the band's own. No other host was checked, and so no oxide or nitride.", "definitions": "Strain and stress are positive in tension. The conventional cell's a lies along x and its b in the plane of x and y, and tensors are listed as xx, yy, zz, yz, xz and xy. The elastic dipole is minus the formation energy's slope in the strain, with the atoms' chemical potentials fixed. The relaxation volume is that energy's slope in the pressure, where 1 Å³ is 6.24 meV/GPa. It's the crystal's change of volume at a fixed number of sites. An atom's listed neighbours are only its nearest, and may leave out bonds that are over about a tenth longer. Under biaxial strain the crystal is a film on the named plane with a free face, and under uniaxial stress a bar along the named direction with free sides, both by linear elasticity. Slopes are for the printed orientation under each equivalent plane or direction. The series takes at each sign the one that lowers the energy most, as if the defect could turn.", "notes": [], "host_crystal": {"space_group": "Fd-3m", "a_b_c_Å": {"HSE06": [5.439, 5.439, 5.439], "DD-r²SCAN": [5.438, 5.438, 5.438], "r²SCAN": [5.444, 5.444, 5.444]}, "volume_per_atom_Å3": {"HSE06": 20.11, "DD-r²SCAN": 20.1, "r²SCAN": 20.17}, "bulk_modulus_GPa": {"HSE06": 98, "DD-r²SCAN": 99, "r²SCAN": 97}, "elastic_constants_in_HSE06_GPa": {"C11": 169, "C12": 63, "C44": 81}, "band_gap_eV": {"HSE06": 1.14, "DD-r²SCAN": 1.13, "r²SCAN": 0.77}, "gap_under_pressure_meV_per_GPa": {"HSE06": -17.8, "DD-r²SCAN": -17.0, "r²SCAN": -17.7, "G₀W₀": -15.4}}, "states": [{"charge": 0, "net_spin_μB": 0, "structure_in_HSE06": {"point_group_within_0.04_Å": "3m", "in_words": "One Al has 4 Si at 2.36 to 2.50 Å and 1 Na at 2.52 Å, and lies 0.21 Å from a site of Si, which in the perfect crystal has 4 neighbours at a mean 2.35 Å. One Na lies between the sites, with 1 Al at 2.52 Å, 3 Si at 2.53 Å and 6 Si at 2.76 to 2.79 Å.", "nearest_atoms_Å": ["Al -0.73 0.73 -0.73", "Na 0.73 -0.73 0.73", "Si -2.09 2.09 -2.09", "Si 0.79 2.03 0.79", "Si -2.03 -0.79 0.79", "Si 0.79 -0.79 -2.03", "Si -0.70 -2.21 2.21", "Si 2.21 0.70 2.21", "Si 2.21 -2.21 -0.70", "Si 0.76 -0.76 3.52", "Si 0.76 -3.52 0.76", "Si 3.52 -0.76 0.76"]}, "elastic_dipole_eV": {"HSE06": [11.5, 11.5, 11.5, -0.4, 0.4, -0.4], "DD-r²SCAN": [11.6, 11.6, 11.6, -0.4, 0.4, -0.4], "r²SCAN": [11.5, 11.5, 11.5, -0.4, 0.4, -0.4]}, "relaxation_volume_Å3": {"HSE06": 18.8, "DD-r²SCAN": 18.9, "r²SCAN": 19.1}, "slopes_of_the_formation_energy": {"meV_per_%_of_biaxial_strain": {"(0 0 1), (0 1 0), (1 0 0)": {"HSE06": -144, "DD-r²SCAN": -147, "r²SCAN": -146}}, "meV_per_%_of_strain_under_uniaxial_stress": {"[1 1 0], [1 0 -1], [0 1 1]": {"HSE06": -63, "DD-r²SCAN": -65, "r²SCAN": -64}, "[1 -1 0], [1 0 1], [0 1 -1]": {"HSE06": -72, "DD-r²SCAN": -73, "r²SCAN": -73}}}}], "agreement_of_the_methods": "Each of the defect's volumes and slopes has 3 methods. Of the 4 that aren't close to zero, they agree on every sign, and their range is a median 2% of the largest size.", "series_in_HSE06": {"hydrostatic_pressure": {"volume_change_%": [-1.5, 0.0, 1.5], "pressure_GPa": [1.52, 0.0, -1.42], "band_gap_eV": [1.109, 1.136, 1.162], "charge_0": {"change_in_formation_energy_meV": [174, 0, -170], "mean_distance_from_Al_to_its_4_nearest_Si_Å": [2.457, 2.468, 2.48], "mean_distance_from_Na_to_its_1_nearest_Al_Å": [2.508, 2.519, 2.529]}}, "biaxial_strain_on_(0 0 1)_unless_another_is_named": {"strain_%": [-2.0, -1.0, 0.0, 1.0, 2.0], "stress_GPa": [-3.92, -1.9, 0.0, 1.8, 3.49], "volume_change_per_unit_strain": 1.26, "band_gap_eV": [0.89, 1.015, 1.136, 0.965, 0.799], "charge_0": {"change_in_formation_energy_meV": [298, 147, 0, -142, -280], "mean_distance_from_Al_to_its_4_nearest_Si_Å": [2.45, 2.459, 2.468, 2.478, 2.488], "mean_distance_from_Na_to_its_1_nearest_Al_Å": [2.501, 2.51, 2.519, 2.528, 2.537]}}, "uniaxial_stress_along_[1 1 0]_unless_another_is_named": {"strain_%": [-1.0, 0.0, 1.0], "stress_GPa": [-1.76, 0.0, 1.7], "volume_change_per_unit_strain": 0.59, "band_gap_eV": [1.027, 1.136, 1.048], "charge_0": {"direction": ["[1 1 0]", null, "[1 -1 0]"], "change_in_formation_energy_meV": [64, 0, -71], "mean_distance_from_Al_to_its_4_nearest_Si_Å": [2.464, 2.468, 2.473], "mean_distance_from_Na_to_its_1_nearest_Al_Å": [2.517, 2.519, 2.525]}}}, "run_times": ["HSE06 relaxation and search for lower states of the perfect supercell, in the DFT code (256 atoms): 30 s on one H200.", "HSE06 relaxation and search for lower states, in the DFT code (257 atoms): 37 s on one H200.", "HSE06 relaxations and searches for lower states under strain of the perfect supercell, in the DFT code, 2 runs (256 atoms): 59 to 105 s each on one H100.", "HSE06 relaxations and searches for lower states under strain of the perfect supercell, in the DFT code, 2 runs (256 atoms): 61 to 65 s each on one H200.", "HSE06 relaxations and searches for lower states under strain, in the DFT code (257 atoms): 8,832 s on 16 vCPUs (AMD EPYC).", "DD-r²SCAN relaxation and search for lower states of the perfect supercell, in the DFT code (256 atoms): 47 s on one H200.", "DD-r²SCAN relaxation and search for lower states, in the DFT code, in which at least one calculation stopped for want of memory (257 atoms): 4,289 s on 16 vCPUs (Intel Xeon).", "DD-r²SCAN relaxation and search for lower states, in the DFT code (257 atoms): 1,106 s on 32 vCPUs (Intel Xeon).", "r²SCAN relaxation and search for lower states of the perfect supercell, in the DFT code (256 atoms): 158 s on 16 vCPUs (AMD EPYC).", "r²SCAN relaxation and search for lower states, in the DFT code (257 atoms): 269 s on 16 vCPUs (AMD EPYC 9755)."]}